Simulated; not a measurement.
{"formula": "Nb5Al3B", "space_group": "P6_3/mcm", "property": "plasma frequency and Fermi velocity", "method": {"name": "r²SCAN", "program": "The DFT code and BoltzTraP2 26.3.1", "known_error": "In our tests on 28 metals, its plasma frequencies missed the measured ones by 13% in the median and were mostly too high, most of all in the magnets Fe and FeSn, at 1.7 and 2.6 times the measured."}, "notes": ["BoltzTraP2 interpolated the bands from 2700 irreducible k-points. The sums over the Fermi surface are at 300 K, without spin–orbit coupling. The plasma frequency is Drude's, unscreened. All electrons are taken to have one mean free path λ, which isn't calculated. Correlations that make electrons heavier are left out."], "values": {"plasma_frequency_eV": 2.86, "rms_fermi_velocity_1e5_m_per_s": 3.47, "resistivity_times_mean_free_path_1e-16_ohm_m2": 22.8, "lowest_plasma_frequency_eV": 2.62, "highest_plasma_frequency_eV": 3.28, "resistivity_times_mean_free_path_along_best_axis_1e-16_ohm_m2": 19.9, "resistivity_times_mean_free_path_along_worst_axis_1e-16_ohm_m2": 24.5}, "structure": {"cell": {"a": 7.888, "c": 5.305}, "sites": [["Nb", "4d", "1/3", "2/3", 0], ["Nb", "6g", 0.2404, 0, 0.25], ["Al", "6g", 0.5972, 0, 0.25], ["B", "2b", 0, 0, 0]], "relaxed_in": "r²SCAN", "starting_structure": "a guess, made by putting other elements into another crystal's structure, and relaxing or resizing it with learned potentials"}, "ground_state": {"method": "r²SCAN", "program": "dft", "energy_above_hull_meV_per_atom": 15, "magnetic_order": "none"}, "notes_on_the_results": {"notes": ["The plasma frequency is 2.62 eV in the ab plane and 3.28 along c, with a root mean square of 2.86. On their own k-mesh, these sums have 0.41 states per eV and atom at the Fermi level.", "The resistivity times λ is 24.5 × 10⁻¹⁶ Ω m² in the ab plane and 19.9 along c, with a harmonic mean of 22.8."]}, "run_times": {"this_property": ["r²SCAN single point with band energies, 13 runs (18 atoms, 200 k-points): from 7 s (bands at 35 k-points) to 37 s (bands at 900 k-points) on 16 vCPUs (AMD EPYC), summing to 4.6 min.", "BoltzTraP2, band interpolation and Boltzmann transport, 6 runs (18 atoms, 9 bands): from 3 s (35 irreducible k-points) to 90 s (2,700 irreducible k-points) on 4 vCPUs (AMD EPYC), summing to 2.0 min.", "Together these used 81 vCPU-minutes."]}}